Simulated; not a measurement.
{"material": "P4/mmm TiAl(001) on P-3m1 Mg₃Nb₆O₁₁(01-12)", "family": "metals on semiconductors and insulators", "design": {"substrate": "Mg3Nb6O11", "film": "TiAl", "fit": 1}, "method": "One abrupt interface between two stoichiometric slabs in vacuum, at 0 K, with the film strained to the substrate. Indices are on the axes of each space group's standard setting. Each crystal was relaxed beforehand in r²SCAN+rVV10 in VASP. The learned potential PET-MAD ranked its faces and endings, and with D3 chose the arrangement, and but for magnetic metals and some other magnets set the film's thinning and inner displacements and each slab's far face, which DFT holds as they are. r²SCAN+rVV10 in our DFT code (PAW, 480 eV, dipole correction) relaxed up to 6 Å on each side of the interface, and the same atoms of each slab alone, for up to three pairs of endings. The values are those of the pair with the highest work of separation less the cost of its two cuts, which is the potential's less what the bare slabs gain in DFT. Band edges are those of the unstrained bulk crystals in HSE06, plus any spin–orbit shift from r²SCAN in VASP, lined up by the atoms' potentials in each slab's middle, and followed to the interface along any field there.", "check_against_measurements": {"summary": "The barriers were compared with published measurements on 249 pairs, whatever face was measured and with a pair's two barriers related by its measured gap, and were 0.45 eV off for electrons and 0.53 for holes (root mean square), with the largest misses on wide gaps. Their differences between two substrates under one metal beat predicting none, though for electrons only narrowly without the gaps of over 5 eV, but those between two metals on one substrate didn't: they were 0.44 eV off against 0.38, though 70% of those measured at 0.2 eV or more had the right sign. The works were compared with those of 62 pairs, mostly from liquid drops on ceramics or glass and then raised by 28% (the median by which the solid metals' calculated surface energies exceed their liquids' measured surface tensions), and were 0.76 J/m² too high on average, most of all on nitrides, SiC and diamond, and their differences were worse than predicting none (1.04 against 0.54 J/m²). The dipole is unchecked. Where two metals' barriers were calculated to differ by 0.65 eV or more, the measured difference was typically a third of that, so a ranking of metals is the calculation's, and may not hold in real contacts. The 25 electron barriers that were calculated at 0.6 eV or less, with 1.5 eV or more for holes, were 0.5 eV too low on average. About a fifth of the library was added after this comparison: most of its magnets, ordered alloys and semimetals, every crystal of over 24 atoms, and those with Pr, Nd or a noble gas. Eleven electron barriers with those metals, seven of them Cr's, were then 0.77 eV off, or 0.43 without Cr on BN, which was 2.2 eV too low. Three more were stopped unfinished.", "properties": {"electron barrier": {"bar": "missed, with an error in a change of substrate of 0.63 eV, against a bar of 0.40 and 1.31 for predicting no change", "least_change_taken_as_resolved": "0.65 eV"}, "hole barrier": {"bar": "missed, with an error in a change of substrate of 0.80 eV, against a bar of 0.40 and 1.71 for predicting no change", "least_change_taken_as_resolved": "0.8 eV"}}, "failed": {"a barrier's change between two metals on one substrate": "an error of 0.44 eV, against a bar of 0.40 and 0.38 for predicting no change", "work of separation": "an error in a change of 1.04 J/m², against a bar of 0.45 and 0.54 for predicting no change"}}, "known_limit": "Against measurements of liquid metals on crystals with a gap, this method's works of separation did worse than predicting no change. They are those of ideal, clean faces, and can be many times the measured ones, above all on diamond, SiC and nitrides.", "warnings": ["Nothing tests how far the two crystals would react in time, or whether this interface could be grown. Other faces, endings or oxygen contents can give very different values."], "caution": "Some of these results are doubtful; see the notes after them.", "substrate": {"formula": "Mg3Nb6O11", "space_group": "P-3m1", "lattice_lengths_A": [6.031, 6.031, 7.445], "face": "(01-12)", "cells_in_the_ending": 1, "outer_planes_before_relaxing": "O, NbO₂ at 0.5 Å, MgNb₂O₂ at 1.0 Å, MgO at 1.5 Å (the cut goes through a plane of O₂, and leaves it partly filled, with O)", "on_the_relaxed_bare_face": "each element's outermost atom lies at a depth of 0.0 Å for O, 0.9 Å for Nb and 1.4 Å for Mg", "hse06_gap_eV": 1.18, "r2scan_rvv10_gap_without_spin_orbit_coupling_eV": 0.48, "spin_orbit_coupling_included": true, "bare_ionisation_energy_eV": 3.84, "bare_electron_affinity_eV": 2.66}, "film": {"formula": "TiAl", "space_group": "P4/mmm", "lattice_lengths_A": [2.806, 2.806, 4.061], "face": "(001)", "cells_in_the_ending": 1, "outer_planes_before_relaxing": "Ti, Al at 2.0 Å", "on_the_relaxed_bare_face": "each element's outermost atom lies at a depth of 0.0 Å for Ti and 2.0 Å for Al", "note": "The lattice lengths are the unstrained crystal's, and the bare levels the strained film's.", "bare_work_function_eV": 4.68}, "fit": "10 cells of TiAl(001) on 1 of Mg₃Nb₆O₁₁(01-12), with [120] along [2-1-10], in 77.4 Å² and 220 atoms; the film is strained by +2.2% and −3.9% in the plane and +0.9% along its normal", "values": {"electron_barrier_eV": 0.41, "hole_barrier_eV": 0.77, "work_of_separation_J_per_m2": 3.29, "shortest_distance_across_A": 1.93, "interface_dipole_eV": 1.62}, "standard_errors": {"electron_barrier_eV": 0.2, "hole_barrier_eV": 0.2, "interface_dipole_eV": 0.2}, "definitions": {"electron_barrier_eV": "The substrate's conduction edge less the Fermi level.", "hole_barrier_eV": "The Fermi level less the substrate's valence edge.", "work_of_separation_J_per_m2": "The energy to part the interface into two relaxed slabs, with the film still strained.", "shortest_distance_across_A": "The shortest distance between an atom of the substrate and one of the film.", "interface_dipole_eV": "How far joining raises the film's levels against the substrate's, from where a common vacuum level puts them.", "standard_errors": "Rough allowances for tied endings, a field in a slab, charge in r²SCAN's bands or a semimetal's gap on the k-mesh. They aren't statistical, and leave out the method's own error."}, "search": ["the learned potential PET-MAD, with D3's dispersion, relaxed 32 placings of 2 pairs of endings, and has a work of separation of 3.31 J/m² for this one", "Mg₃Nb₆O₁₁ ends, before relaxing and in one cell of its face, in O, NbO₂ at 0.5 Å, MgNb₂O₂ at 1.0 Å, MgO at 1.5 Å (the cut goes through a plane of O₂, and leaves it partly filled, with O)", "TiAl ends, before relaxing and in one cell of its face, in Ti, Al at 2.0 Å"], "other_endings": ["in the same DFT with TiAl ending in Al, Ti at 2.0 Å, which ranks 1.35 J/m² behind: electron barrier 0.38 eV, hole barrier 0.80 eV, dipole +1.16 eV and work of separation 1.97 J/m², with a bare work function of 4.20 eV for TiAl and Al–O nearest across (its joined cell's furthest atom, of Nb, moved 0.71 Å; less sure, for charge in r²SCAN's own bands and states deep in a bare slab's gap)"], "bonding": "shortest distance across 1.93 Å (Ti–O, the film's atom first); contacts within 1.17 times their covalent radii and 0.7 Å of both atoms' shortest: Ti–O 11.6 per nm² at 1.93–2.19 Å, Ti–Nb 5.2 per nm² at 2.51–3.32 Å, Ti–Mg 2.6 per nm² at 2.97–3.41 Å", "structure": {"cell_A": [[6.031, 0.0, 0.0], [0.0, 12.828, 0.0], [0.0, 0.0, 50.4]], "symbols": "O Nb O O O O Mg Nb Nb Mg O Nb Nb Mg O O O O Nb O O Nb O O O O Mg Nb Nb Mg O Nb Nb Mg O O O O Nb O O Nb O O O O Mg Nb Nb Mg O Nb Nb Mg O O O O Nb O O Nb O O O O Mg Nb Nb Mg O Nb Nb Mg O O O O Nb O O Nb O O O O Mg Nb Nb Mg O Nb Nb Mg O O O O Nb O O Nb O O O O Mg Nb Nb Mg O Nb Nb Mg O O O O Nb O O Nb O O O O Mg Nb Nb Mg O Nb Nb Mg O O O O Nb O O Nb O O O O Mg Nb Nb Mg O Nb Nb Mg O O O O Nb O Al Ti Al Ti Al Ti Al Ti Al Ti Al Ti Al Ti Al Ti Al Ti Al Ti Al Ti Al Ti Al Ti Al Ti Al Ti Al Ti Al Ti Al Ti Al Ti Al Ti Al Ti Al Ti Al Ti Al Ti Al Ti Al Ti Al Ti Al Ti Al Ti Al Ti", "substrate_atoms": 160, "positions_from_the_learned_potential_A": [[4.23, 0.02, 7.42], [3.43, 1.43, 8.26], [5.87, 7.95, 7.83], [2.78, 7.93, 8.12], [4.62, 2.85, 8.43], [1.88, 2.59, 8.25], [0.03, 6.27, 8.74], [1.24, 9.32, 8.56], [4.45, 9.07, 8.64], [3.07, 4.15, 8.95], [3.0, 10.58, 8.75], [4.8, 11.73, 9.23], [1.49, 11.81, 9.54], [0.26, 2.42, 9.41], [1.62, 5.46, 9.43], [4.42, 5.56, 9.44], [3.1, 0.52, 9.89], [0.12, 0.47, 9.84], [2.97, 6.94, 10.08], [1.4, 8.35, 10.39], [4.49, 8.43, 10.5], [6.01, 9.9, 10.86], [3.02, 3.51, 10.9], [0.04, 3.5, 11.06], [1.43, 11.3, 11.48], [4.6, 11.35, 11.32], [3.03, 1.65, 11.54], [4.41, 4.95, 11.51], [1.64, 4.95, 11.53], [6.0, 12.73, 11.95], [6.02, 6.28, 11.91], [1.61, 7.58, 12.45], [4.39, 7.57, 12.46], [3.08, 10.94, 12.55], [4.62, 1.27, 12.55], [1.4, 1.27, 12.54], [6.01, 9.03, 12.88], [3.02, 9.02, 13.02], [0.0, 2.68, 13.14], [4.52, 4.15, 13.49], [1.51, 4.15, 13.49], [3.02, 5.63, 13.84], [0.0, 12.11, 13.97], [3.02, 12.08, 14.12], [4.43, 7.03, 14.44], [1.6, 7.03, 14.44], [0.0, 10.19, 14.46], [1.4, 0.71, 14.55], [4.63, 0.71, 14.55], [3.02, 8.44, 15.01], [3.02, 2.03, 15.01], [4.63, 3.34, 15.47], [1.4, 3.34, 15.47], [6.03, 6.69, 15.56], [1.6, 9.85, 15.58], [4.43, 9.85, 15.58], [3.02, 4.8, 15.9], [0.0, 4.77, 16.05], [3.02, 11.25, 16.17], [1.51, 12.73, 16.53], [4.52, 12.73, 16.53], [6.03, 1.37, 16.88], [3.02, 7.86, 17.0], [6.03, 7.83, 17.15], [1.41, 2.78, 17.47], [4.62, 2.78, 17.47], [3.02, 5.93, 17.49], [4.41, 9.28, 17.58], [1.62, 9.28, 17.58], [0.0, 4.19, 18.04], [0.0, 10.6, 18.04], [1.62, 11.92, 18.5], [4.41, 11.92, 18.5], [3.02, 2.44, 18.59], [4.62, 5.6, 18.61], [1.41, 5.6, 18.61], [0.0, 0.54, 18.93], [3.02, 0.52, 19.08], [0.0, 7.0, 19.21], [4.52, 8.47, 19.56], [1.51, 8.47, 19.56], [3.02, 9.95, 19.91], [0.0, 3.6, 20.03], [3.02, 3.58, 20.19], [4.43, 11.35, 20.5], [1.6, 11.35, 20.5], [0.0, 1.68, 20.52], [1.4, 5.03, 20.61], [4.63, 5.03, 20.61], [3.02, 12.76, 21.07], [3.02, 6.35, 21.07], [4.63, 7.67, 21.53], [1.4, 7.67, 21.53], [6.03, 11.01, 21.62], [1.6, 1.34, 21.64], [4.43, 1.34, 21.64], [3.02, 9.12, 21.96], [0.0, 9.09, 22.11], [3.02, 2.74, 22.24], [1.51, 4.22, 22.59], [4.52, 4.22, 22.59], [6.03, 5.69, 22.94], [3.02, 12.18, 23.06], [6.03, 12.15, 23.22], [1.41, 7.1, 23.53], [4.62, 7.1, 23.53], [3.02, 10.25, 23.55], [4.41, 0.77, 23.64], [1.62, 0.77, 23.64], [0.0, 8.51, 24.1], [0.0, 2.09, 24.1], [1.62, 3.41, 24.56], [4.41, 3.41, 24.56], [3.02, 6.76, 24.65], [4.62, 9.92, 24.68], [1.41, 9.92, 24.68], [0.0, 4.86, 24.99], [3.02, 4.84, 25.14], [0.0, 11.32, 25.27], [4.52, 12.79, 25.62], [1.51, 12.79, 25.62], [3.02, 1.44, 25.97], [0.02, 7.91, 26.09], [3.03, 7.87, 26.27], [4.41, 2.85, 26.55], [1.62, 2.85, 26.59], [0.02, 5.97, 26.66], [1.41, 9.34, 26.66], [4.66, 9.35, 26.67], [3.06, 4.23, 27.22], [3.04, 10.68, 27.12], [4.66, 12.01, 27.61], [1.4, 11.98, 27.58], [5.99, 2.51, 27.59], [1.65, 5.59, 27.77], [4.41, 5.66, 27.78], [2.98, 0.62, 28.09], [0.04, 0.61, 28.18], [3.03, 7.04, 28.31], [1.55, 8.54, 28.62], [4.52, 8.56, 28.6], [0.06, 9.97, 28.97], [3.08, 3.61, 29.39], [5.93, 3.68, 29.16], [1.45, 11.41, 29.56], [4.69, 11.4, 29.58], [2.33, 1.74, 29.6], [4.41, 5.24, 29.91], [1.53, 5.03, 29.83], [0.06, 12.56, 30.4], [0.08, 6.52, 29.83], [1.75, 7.62, 30.61], [4.67, 7.86, 30.63], [3.07, 11.11, 30.58], [3.38, 1.6, 31.3], [0.7, 1.55, 30.75], [0.13, 9.29, 31.28], [3.1, 9.21, 30.96], [5.0, 2.62, 30.65], [1.46, 4.07, 31.7], [3.58, 4.78, 42.98], [1.77, 5.42, 41.03], [3.58, 4.78, 38.97], [1.77, 5.4, 36.94], [3.59, 4.74, 34.85], [1.81, 5.63, 32.81], [4.78, 2.21, 42.98], [2.98, 2.85, 41.03], [4.79, 2.21, 38.97], [2.98, 2.86, 36.93], [4.78, 2.24, 34.82], [2.91, 3.05, 32.71], [1.16, 3.49, 42.98], [5.39, 4.14, 41.03], [1.17, 3.5, 38.97], [5.39, 4.12, 36.94], [1.17, 3.48, 34.89], [5.53, 4.06, 32.67], [3.58, 11.19, 42.98], [1.77, 11.83, 41.03], [3.58, 11.19, 38.97], [1.77, 11.85, 36.89], [3.64, 11.16, 34.92], [1.74, 11.79, 33.2], [5.99, 12.47, 42.98], [4.18, 0.29, 41.03], [5.99, 12.48, 38.97], [4.17, 0.31, 36.93], [5.92, 12.53, 34.9], [4.03, 0.4, 32.76], [2.37, 0.93, 42.98], [0.56, 1.57, 41.03], [2.37, 0.93, 38.97], [0.56, 1.58, 36.94], [2.37, 1.01, 34.86], [0.57, 1.42, 32.72], [4.78, 8.62, 42.98], [2.98, 9.27, 41.03], [4.79, 8.63, 38.97], [2.98, 9.27, 36.96], [4.77, 8.64, 34.96], [3.04, 9.19, 32.9], [1.16, 9.91, 42.98], [5.39, 10.55, 41.03], [1.17, 9.91, 38.97], [5.39, 10.57, 36.96], [1.16, 9.89, 34.94], [5.48, 10.51, 32.76], [5.99, 6.06, 42.98], [4.18, 6.7, 41.03], [5.99, 6.06, 38.97], [4.19, 6.67, 36.93], [6.02, 6.01, 34.9], [4.2, 6.61, 32.95], [2.37, 7.34, 42.98], [0.56, 7.98, 41.03], [2.37, 7.34, 38.97], [0.56, 7.98, 36.94], [2.38, 7.35, 34.95], [0.46, 8.04, 33.0]], "relaxed_positions_A": [[4.23, 0.02, 7.42], [3.43, 1.43, 8.26], [5.87, 7.95, 7.83], [2.78, 7.93, 8.12], [4.62, 2.85, 8.43], [1.88, 2.59, 8.25], [0.03, 6.27, 8.74], [1.24, 9.32, 8.56], [4.45, 9.07, 8.64], [3.07, 4.15, 8.95], [3.0, 10.58, 8.75], [4.8, 11.73, 9.23], [1.49, 11.81, 9.54], [0.26, 2.42, 9.41], [1.62, 5.46, 9.43], [4.42, 5.56, 9.44], [3.1, 0.52, 9.89], [0.12, 0.47, 9.84], [2.97, 6.94, 10.08], [1.4, 8.35, 10.39], [4.49, 8.43, 10.5], [6.01, 9.9, 10.86], [3.02, 3.51, 10.9], [0.04, 3.5, 11.06], [1.43, 11.3, 11.48], [4.6, 11.35, 11.32], [3.03, 1.65, 11.54], [4.41, 4.95, 11.51], [1.64, 4.95, 11.53], [6.0, 12.73, 11.95], [6.02, 6.28, 11.91], [1.61, 7.58, 12.45], [4.39, 7.57, 12.46], [3.08, 10.94, 12.55], [4.62, 1.27, 12.55], [1.4, 1.27, 12.54], [6.01, 9.03, 12.88], [3.02, 9.02, 13.02], [0.0, 2.68, 13.14], [4.52, 4.15, 13.49], [1.51, 4.15, 13.49], [3.02, 5.63, 13.84], [0.0, 12.11, 13.97], [3.02, 12.08, 14.12], [4.43, 7.03, 14.44], [1.6, 7.03, 14.44], [0.0, 10.19, 14.46], [1.4, 0.71, 14.55], [4.63, 0.71, 14.55], [3.02, 8.44, 15.01], [3.02, 2.03, 15.01], [4.63, 3.34, 15.47], [1.4, 3.34, 15.47], [6.03, 6.69, 15.56], [1.6, 9.85, 15.58], [4.43, 9.85, 15.58], [3.02, 4.8, 15.9], [0.0, 4.77, 16.05], [3.02, 11.25, 16.17], [1.51, 12.73, 16.53], [4.52, 12.73, 16.53], [6.03, 1.37, 16.88], [3.02, 7.86, 17.0], [6.03, 7.83, 17.15], [1.41, 2.78, 17.47], [4.62, 2.78, 17.47], [3.02, 5.93, 17.49], [4.41, 9.28, 17.58], [1.62, 9.28, 17.58], [0.0, 4.19, 18.04], [0.0, 10.6, 18.04], [1.62, 11.92, 18.5], [4.41, 11.92, 18.5], [3.02, 2.44, 18.59], [4.62, 5.6, 18.61], [1.41, 5.6, 18.61], [0.0, 0.54, 18.93], [3.02, 0.52, 19.08], [0.0, 7.0, 19.21], [4.52, 8.47, 19.56], [1.51, 8.47, 19.56], [3.02, 9.95, 19.91], [0.0, 3.6, 20.03], [3.02, 3.58, 20.19], [4.43, 11.35, 20.5], [1.6, 11.35, 20.5], [0.0, 1.68, 20.52], [1.4, 5.03, 20.61], [4.63, 5.03, 20.61], [3.02, 12.76, 21.07], [3.02, 6.35, 21.07], [4.63, 7.67, 21.53], [1.4, 7.67, 21.53], [6.03, 11.01, 21.62], [1.6, 1.34, 21.64], [4.43, 1.34, 21.64], [3.02, 9.12, 21.96], [0.0, 9.09, 22.11], [3.02, 2.74, 22.24], [1.51, 4.22, 22.59], [4.52, 4.22, 22.59], [6.03, 5.69, 22.94], [3.02, 12.18, 23.06], [6.03, 12.15, 23.22], [1.41, 7.1, 23.53], [4.62, 7.1, 23.53], [3.02, 10.25, 23.55], [4.41, 0.77, 23.64], [1.62, 0.77, 23.64], [0.0, 8.51, 24.1], [0.0, 2.09, 24.1], [1.62, 3.41, 24.56], [4.41, 3.41, 24.56], [3.02, 6.76, 24.65], [4.62, 9.92, 24.68], [1.41, 9.92, 24.68], [0.0, 4.86, 24.99], [3.02, 4.84, 25.14], [0.0, 11.32, 25.27], [4.52, 12.79, 25.62], [1.51, 12.79, 25.62], [3.02, 1.44, 25.97], [0.02, 7.91, 26.09], [3.03, 7.87, 26.28], [4.41, 2.85, 26.56], [1.61, 2.84, 26.58], [0.0, 5.98, 26.67], [1.42, 9.33, 26.66], [4.65, 9.34, 26.67], [3.04, 4.24, 27.22], [3.04, 10.67, 27.12], [4.66, 11.99, 27.61], [1.41, 11.98, 27.57], [5.98, 2.49, 27.62], [1.64, 5.63, 27.77], [4.41, 5.64, 27.8], [2.99, 0.61, 28.06], [0.03, 0.58, 28.17], [3.04, 7.04, 28.33], [1.55, 8.53, 28.63], [4.54, 8.54, 28.58], [0.06, 9.96, 28.97], [3.0, 3.65, 29.3], [5.91, 3.69, 29.2], [1.45, 11.39, 29.53], [4.69, 11.39, 29.56], [2.46, 1.75, 29.59], [4.35, 5.23, 29.92], [1.52, 5.05, 29.82], [0.09, 12.58, 30.39], [0.05, 6.51, 29.84], [1.77, 7.63, 30.66], [4.72, 7.84, 30.67], [3.07, 11.13, 30.59], [3.44, 1.74, 31.35], [0.88, 1.55, 30.76], [0.17, 9.29, 31.27], [3.14, 9.2, 30.97], [5.13, 2.57, 30.76], [1.36, 4.11, 31.69], [3.6, 4.76, 43.03], [1.79, 5.4, 41.08], [3.6, 4.76, 39.02], [1.78, 5.39, 37.02], [3.58, 4.73, 34.88], [1.76, 5.69, 32.77], [4.8, 2.19, 43.03], [3.0, 2.84, 41.08], [4.8, 2.19, 39.02], [2.99, 2.84, 36.98], [4.79, 2.22, 34.84], [2.88, 3.06, 32.72], [1.18, 3.48, 43.03], [5.41, 4.12, 41.08], [1.19, 3.48, 39.02], [5.41, 4.11, 36.99], [1.19, 3.46, 34.94], [5.55, 4.01, 32.77], [3.6, 11.17, 43.03], [1.79, 11.82, 41.08], [3.6, 11.17, 39.02], [1.79, 11.83, 36.94], [3.67, 11.14, 34.96], [1.82, 11.76, 33.21], [6.01, 12.46, 43.03], [4.2, 0.27, 41.08], [6.01, 12.46, 39.02], [4.2, 0.29, 36.97], [5.95, 12.5, 34.92], [4.08, 0.39, 32.76], [2.39, 0.91, 43.03], [0.58, 1.55, 41.08], [2.39, 0.91, 39.02], [0.58, 1.57, 37.01], [2.4, 0.99, 34.89], [0.65, 1.32, 32.73], [4.8, 8.61, 43.03], [3.0, 9.25, 41.08], [4.8, 8.61, 39.02], [3.01, 9.24, 37.03], [4.78, 8.62, 34.99], [3.1, 9.18, 32.9], [1.18, 9.89, 43.03], [5.41, 10.53, 41.08], [1.19, 9.89, 39.02], [5.41, 10.56, 37.01], [1.19, 9.87, 34.98], [5.5, 10.52, 32.77], [6.01, 6.04, 43.03], [4.2, 6.68, 41.08], [6.01, 6.04, 39.02], [4.2, 6.65, 36.98], [6.04, 5.99, 34.93], [4.21, 6.58, 32.95], [2.39, 7.32, 43.03], [0.58, 7.97, 41.08], [2.39, 7.33, 39.02], [0.58, 7.97, 36.96], [2.39, 7.32, 34.97], [0.48, 8.05, 33.05]], "largest_force_eV_per_A": 0.067}, "notes_on_the_results": {"warnings": ["Alone, the slab of Mg₃Nb₆O₁₁ has states deep in its gap, as a face that isn't fully reconstructed does. Its bare levels, the dipole and the work may therefore be far from a real surface's, and so may the line-up where the crystals hardly bond.", "The Fermi level has reached r²SCAN's own conduction band, whose carriers hold it back, so the barriers are less sure. The edges are read just behind the relaxed atoms.", "The joined cell has rearranged, moving an atom of O in Mg₃Nb₆O₁₁ by 1.4 Å, and another search could end elsewhere.", "The crystals have begun to react or mix, and the values include that. These atoms have lost at least half of their shortest bonds to their own crystal, and are bonded to the other: 1 O of Mg₃Nb₆O₁₁ (from Nb to Ti)."]}, "run_times": ["structure search with the learned potential PET-MAD and D3 (220 atoms): 567 s on 16 vCPUs (AMD EPYC).", "r²SCAN+rVV10 potentials and edges of a bulk crystal in our DFT code (20 atoms): 6 s on 16 vCPUs (AMD EPYC).", "HSE06 band edges of a bulk crystal in our DFT code (20 atoms): 12 s on 16 vCPUs (AMD EPYC).", "r²SCAN+rVV10 relaxation of a slab in our DFT code, 5 runs (60 to 220 atoms): 36 to 1,383 s each on 16 vCPUs (AMD EPYC).", "r²SCAN+rVV10 single point of a slab in our DFT code, 2 runs (220 atoms): 380 to 403 s each on 60 vCPUs (AMD EPYC, Intel Xeon).", "r²SCAN+rVV10 single point of a slab in our DFT code, 3 runs (60 to 160 atoms): 30 to 419 s each on 16 vCPUs (AMD EPYC)."]}